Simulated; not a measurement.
{"formula": "Zr5In3S", "space_group": "P6_3/mcm", "property": "plasma frequency and Fermi velocity", "method": {"name": "r²SCAN", "program": "The DFT code and BoltzTraP2 26.3.1", "known_error": "In our tests on 28 metals, its plasma frequencies missed the measured ones by 13% in the median and were mostly too high, most of all in the magnets Fe and FeSn, at 1.7 and 2.6 times the measured."}, "notes": ["BoltzTraP2 interpolated the bands from 324 irreducible k-points. The sums over the Fermi surface are at 300 K, without spin–orbit coupling. The plasma frequency is Drude's, unscreened. All electrons are taken to have one mean free path λ, which isn't calculated. Correlations that make electrons heavier are left out."], "structure": {"cell": {"a": 8.565, "c": 6.07}, "sites": [["Zr", "4d", "1/3", "2/3", 0], ["Zr", "6g", 0.2468, 0, 0.25], ["In", "6g", 0.6014, 0, 0.25], ["S", "2b", 0, 0, 0]], "relaxed_in": "r²SCAN", "starting_structure": "a guess, made by putting other elements into another crystal's structure, and relaxing or resizing it with learned potentials"}, "values": {"plasma_frequency_eV": 2.1, "rms_fermi_velocity_1e5_m_per_s": 2.47, "resistivity_times_mean_free_path_1e-16_ohm_m2": 29.8, "lowest_plasma_frequency_eV": 1.81, "highest_plasma_frequency_eV": 2.58, "resistivity_times_mean_free_path_along_best_axis_1e-16_ohm_m2": 19.9, "resistivity_times_mean_free_path_along_worst_axis_1e-16_ohm_m2": 39.6}, "ground_state": {"method": "r²SCAN", "program": "dft", "energy_above_hull_meV_per_atom": 0, "magnetic_order": "none"}, "notes_on_the_results": {"notes": ["The plasma frequency is 1.81 eV in the ab plane and 2.58 along c, with a root mean square of 2.10. On their own k-mesh, these sums have 0.59 states per eV and atom at the Fermi level.", "The resistivity times λ is 39.6 × 10⁻¹⁶ Ω m² in the ab plane and 19.9 along c, with a harmonic mean of 29.8."]}, "run_times": {"this_property": ["r²SCAN single point with band energies, 7 runs (18 atoms, 175 k-points): from 16 s (bands at 35 k-points) to 46 s (bands at 320 k-points) on 16 vCPUs (AMD EPYC), summing to 3.5 min.", "BoltzTraP2, band interpolation and Boltzmann transport, 4 runs (18 atoms): from 4 s (12 bands, 35 irreducible k-points) to 5 s (12 bands, 324 irreducible k-points) on 4 vCPUs (AMD EPYC), summing to 17 s.", "Together these used 58 vCPU-minutes."]}}